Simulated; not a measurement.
{"material": "Pnma Sb₂S₃(100) on Fd-3m Ge(110)", "family": "junctions of semiconductors and insulators", "design": {"substrate": "Ge", "film": "Sb2S3", "fit": 1}, "method": "One abrupt interface between two stoichiometric slabs in vacuum, at 0 K, with the film strained to the substrate. Indices are on the axes of each space group's standard setting. Each crystal was relaxed beforehand in r²SCAN+rVV10 in VASP. The learned potential PET-MAD ranked its faces and endings, and with D3 chose the arrangement, and but for magnetic metals and some other magnets set the film's thinning and inner displacements and each slab's far face, which DFT holds as they are. r²SCAN+rVV10 in our DFT code (PAW, 480 eV, dipole correction) relaxed up to 6 Å on each side of the interface, and the same atoms of each slab alone, for up to three pairs of endings. The values are those of the pair with the highest work of separation less the cost of its two cuts, which is the potential's less what the bare slabs gain in DFT. Band edges are those of the unstrained bulk crystals in HSE06, plus any spin–orbit shift from r²SCAN in VASP, lined up by the atoms' potentials in each slab's middle, and followed to the interface along any field there.", "check_against_measurements": {"summary": "The valence offsets were compared with published measurements on 103 pairs, whatever face was measured, and the conduction offsets on 40, many of them derived from measured gaps. They were 0.91 and 0.93 eV off (root mean square). Half of the valence offsets were within 0.38 eV, but 19 missed by over 1 eV, and the worst by 3.9 eV. Sorted afterwards, those with a face that is said to be made neutral by a partly filled plane, or with a warning of a field, did no better than predicting no change, and those with a gap of over 6 eV were about 1.2 eV off. The work and the dipole are unchecked. About a fifth of the library was added after this comparison: most of its magnets, ordered alloys and semimetals, every crystal of over 24 atoms, and those with Pr, Nd or a noble gas.", "properties": {"valence offset": {"bar": "missed, with a mean error in a change of 0.92 eV, against a bar of 0.35 and 1.76 for predicting no change", "least_change_taken_as_resolved": "0.95 eV"}, "conduction offset": {"bar": "missed, with a mean error in a change of 0.70 eV, against a bar of 0.35 and 1.42 for predicting no change", "least_change_taken_as_resolved": "0.95 eV"}}}, "known_limit": "Our DFT code often warns that a k-mesh, which is shifted off Γ, lacks the crystal's symmetry. For 107 bulk crystals with that warning, the HSE06 gaps were within 0.1 eV of VASP's. Its effect on the slabs is untested.", "warnings": ["Nothing tests how far the two crystals would react in time, or whether this interface could be grown. Other faces, endings or oxygen contents can give very different values."], "substrate": {"formula": "Ge", "space_group": "Fd-3m", "lattice_lengths_A": [5.658, 5.658, 5.658], "face": "(110)", "cells_in_the_ending": 1, "outer_planes_before_relaxing": "Ge₂, Ge₂ at 2.0 Å", "hse06_gap_eV": 0.67, "r2scan_rvv10_gap_without_spin_orbit_coupling_eV": 0.44, "spin_orbit_coupling_included": true, "bare_ionisation_energy_eV": 4.64, "bare_electron_affinity_eV": 3.97}, "film": {"formula": "Sb2S3", "space_group": "Pnma", "lattice_lengths_A": [11.443, 3.839, 11.22], "face": "(100)", "cells_in_the_ending": 1, "outer_planes_before_relaxing": "S, SbS at 0.8 Å, SbS at 1.9 Å, SbS at 2.8 Å", "on_the_relaxed_bare_face": "each element's outermost atom lies at a depth of 0.0 Å for S and 0.6 Å for Sb", "note": "The lattice lengths are the unstrained crystal's, and the bare levels the strained film's.", "hse06_gap_eV": 1.78, "r2scan_rvv10_gap_without_spin_orbit_coupling_eV": 1.47, "spin_orbit_coupling_included": true, "bare_ionisation_energy_eV": 5.83, "bare_electron_affinity_eV": 4.05}, "fit": "1 cell of Sb₂S₃(100) on 2 of Ge(110), with [010] along [1-10], in 45.3 Å² and 88 atoms; the film is strained by +4.2% and +0.9% in the plane and −1.0% along its normal", "values": {"valence_offset_eV": -1.53, "conduction_offset_eV": -0.41, "work_of_separation_J_per_m2": 0.79, "shortest_distance_across_A": 2.27, "interface_dipole_eV": -0.33, "alignment": "staggered (type II), with the lower conduction edge in Sb₂S₃ and the higher valence edge in Ge"}, "standard_errors": {}, "definitions": {"valence_offset_eV": "The film's valence edge less the substrate's.", "conduction_offset_eV": "The film's conduction edge less the substrate's.", "work_of_separation_J_per_m2": "The energy to part the interface into two relaxed slabs, with the film still strained.", "shortest_distance_across_A": "The shortest distance between an atom of the substrate and one of the film.", "interface_dipole_eV": "How far joining raises the film's levels against the substrate's, from where a common vacuum level puts them."}, "search": ["the learned potential PET-MAD, with D3's dispersion, relaxed 32 placings, and has a work of separation of 0.83 J/m² for this one", "Ge ends, before relaxing and in one cell of its face, in Ge₂, Ge₂ at 2.0 Å", "Sb₂S₃ ends, before relaxing and in one cell of its face, in S, SbS at 0.8 Å, SbS at 1.9 Å, SbS at 2.8 Å", "the far face of Ge, away from the interface, is capped with hydrogen, which the count of atoms includes"], "other_endings": [], "bonding": "shortest distance across 2.27 Å (S–Ge, the film's atom first); contacts within 1.17 times their covalent radii and 0.7 Å of both atoms' shortest: S–Ge 4.4 per nm² at 2.27–2.30 Å, Sb–Ge 2.2 per nm² at 2.71 Å", "structure": {"cell_A": [[4.001, 0.0, 0.0], [0.0, 11.316, 0.0], [0.0, 0.0, 57.6]], "symbols": "Ge Ge Ge Ge Ge Ge Ge Ge Ge Ge Ge Ge Ge Ge Ge Ge Ge Ge Ge Ge Ge Ge H H Ge Ge Ge Ge Ge Ge Ge Ge Ge Ge Ge Ge Ge Ge Ge Ge Ge Ge Ge Ge Ge Ge H H S Sb S S Sb Sb S S Sb S S Sb S S Sb Sb S S Sb S S Sb S S Sb Sb S S Sb S S Sb S S Sb Sb S S Sb S", "substrate_atoms": 48, "positions_from_the_learned_potential_A": [[2.0, 4.23, 7.91], [0.0, 2.85, 7.91], [0.0, 1.42, 9.88], [2.0, 0.0, 9.88], [2.0, 4.25, 11.88], [0.0, 2.83, 11.88], [0.0, 1.41, 13.88], [2.0, 5.66, 13.88], [2.0, 4.24, 15.88], [0.0, 2.83, 15.88], [0.0, 1.41, 17.88], [2.0, 0.0, 17.88], [2.0, 4.24, 19.88], [0.0, 2.83, 19.88], [0.0, 1.41, 21.88], [2.0, 5.66, 21.88], [2.0, 4.24, 23.89], [4.0, 2.84, 23.87], [4.0, 1.52, 25.93], [2.0, 0.11, 25.78], [2.0, 4.51, 28.26], [4.0, 3.08, 27.84], [2.0, 5.14, 6.66], [0.01, 1.94, 6.67], [2.0, 9.89, 7.91], [0.0, 8.51, 7.91], [0.0, 7.08, 9.88], [2.0, 5.66, 9.88], [2.0, 9.9, 11.88], [0.0, 8.49, 11.88], [0.0, 7.07, 13.88], [2.0, 11.32, 13.88], [2.0, 9.9, 15.88], [0.0, 8.49, 15.88], [0.0, 7.07, 17.88], [2.0, 5.66, 17.88], [2.0, 9.9, 19.88], [0.0, 8.49, 19.88], [0.0, 7.07, 21.88], [2.0, 11.32, 21.88], [2.0, 9.9, 23.87], [4.0, 8.46, 23.93], [4.0, 6.92, 25.88], [2.0, 5.52, 25.99], [1.99, 9.78, 27.56], [3.99, 8.42, 27.82], [2.0, 10.79, 6.66], [0.01, 7.6, 6.67], [3.84, 4.96, 50.94], [1.84, 6.58, 50.31], [1.83, 2.13, 50.18], [3.84, 8.47, 49.25], [3.83, 3.2, 49.03], [1.84, 10.67, 48.4], [1.84, 5.75, 48.03], [3.84, 0.65, 47.39], [3.83, 7.48, 47.01], [1.83, 9.21, 46.37], [3.84, 3.48, 45.36], [1.83, 1.77, 44.71], [1.83, 6.24, 44.43], [3.84, 0.01, 43.65], [3.83, 5.04, 43.37], [1.84, 9.03, 42.72], [1.83, 2.73, 42.46], [3.84, 7.81, 41.67], [3.83, 0.97, 41.4], [1.84, 10.59, 40.74], [3.84, 4.94, 39.67], [1.84, 6.65, 39.04], [1.85, 2.17, 38.77], [3.84, 8.41, 37.96], [3.85, 3.36, 37.7], [1.83, 10.71, 37.05], [1.84, 5.69, 36.79], [3.83, 0.61, 36.0], [3.84, 7.44, 35.72], [1.84, 9.14, 35.07], [0.06, 3.41, 34.02], [2.46, 1.52, 33.53], [1.99, 6.27, 32.98], [3.97, 10.96, 32.5], [3.96, 4.98, 32.04], [2.35, 9.28, 31.44], [2.11, 2.74, 31.24], [0.01, 7.86, 30.04], [0.05, 1.49, 30.03], [2.1, 10.94, 29.48]], "relaxed_positions_A": [[2.0, 4.23, 7.91], [0.0, 2.85, 7.91], [0.0, 1.42, 9.88], [2.0, 0.0, 9.88], [2.0, 4.25, 11.88], [0.0, 2.83, 11.88], [0.0, 1.41, 13.88], [2.0, 5.66, 13.88], [2.0, 4.24, 15.88], [0.0, 2.83, 15.88], [0.0, 1.41, 17.88], [2.0, 0.0, 17.88], [2.0, 4.24, 19.88], [0.0, 2.83, 19.88], [0.0, 1.41, 21.88], [2.0, 5.66, 21.88], [2.0, 4.25, 23.9], [4.0, 2.84, 23.86], [4.01, 1.52, 25.92], [2.01, 0.12, 25.74], [1.99, 4.5, 28.28], [3.98, 3.06, 27.83], [2.0, 5.14, 6.66], [0.01, 1.94, 6.67], [2.0, 9.89, 7.91], [0.0, 8.51, 7.91], [0.0, 7.08, 9.88], [2.0, 5.66, 9.88], [2.0, 9.9, 11.88], [0.0, 8.49, 11.88], [0.0, 7.07, 13.88], [2.0, 11.32, 13.88], [2.0, 9.9, 15.88], [0.0, 8.49, 15.88], [0.0, 7.07, 17.88], [2.0, 5.66, 17.88], [2.0, 9.9, 19.88], [0.0, 8.49, 19.88], [0.0, 7.07, 21.88], [2.0, 11.32, 21.88], [2.0, 9.88, 23.86], [4.0, 8.46, 23.93], [4.0, 6.91, 25.87], [2.0, 5.51, 26.01], [2.01, 9.8, 27.53], [4.0, 8.44, 27.8], [2.0, 10.79, 6.66], [0.01, 7.6, 6.67], [3.82, 4.92, 51.02], [1.82, 6.54, 50.38], [1.82, 2.09, 50.26], [3.82, 8.43, 49.33], [3.82, 3.16, 49.11], [1.82, 10.63, 48.48], [1.82, 5.71, 48.11], [3.82, 0.6, 47.47], [3.82, 7.44, 47.09], [1.82, 9.17, 46.45], [3.82, 3.44, 45.44], [1.82, 1.73, 44.79], [1.81, 6.2, 44.51], [3.82, -0.03, 43.73], [3.82, 5.0, 43.45], [1.82, 8.99, 42.8], [1.82, 2.69, 42.54], [3.83, 7.77, 41.75], [3.82, 0.93, 41.48], [1.82, 10.55, 40.82], [3.82, 4.9, 39.75], [1.83, 6.61, 39.12], [1.83, 2.13, 38.84], [3.82, 8.37, 38.04], [3.83, 3.32, 37.78], [1.82, 10.67, 37.13], [1.83, 5.64, 36.87], [3.82, 0.57, 36.08], [3.83, 7.39, 35.8], [1.82, 9.1, 35.15], [0.07, 3.39, 34.04], [2.43, 1.56, 33.49], [2.01, 6.28, 33.08], [3.95, 10.92, 32.59], [3.95, 5.0, 32.08], [2.34, 9.32, 31.4], [2.13, 2.81, 31.26], [0.01, 7.9, 30.04], [0.05, 1.5, 30.04], [2.11, 10.99, 29.45]], "largest_force_eV_per_A": 0.031}, "run_times": ["structure search with the learned potential PET-MAD and D3 (88 atoms): 184 s on 16 vCPUs (AMD EPYC).", "r²SCAN+rVV10 potentials and edges of a bulk crystal in our DFT code, 2 runs (2 to 20 atoms): 3 to 6 s each on 16 vCPUs (AMD EPYC).", "HSE06 band edges of a bulk crystal in our DFT code, 2 runs (2 to 20 atoms): 4 to 18 s each on 16 vCPUs (AMD EPYC).", "r²SCAN+rVV10 relaxation of a slab in our DFT code, 3 runs (40 to 88 atoms): 31 to 286 s each on 16 vCPUs (AMD EPYC, Intel Xeon).", "r²SCAN+rVV10 single point of a slab in our DFT code, 3 runs (40 to 88 atoms): 22 to 70 s each on 16 vCPUs (AMD EPYC)."]}